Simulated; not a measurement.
{"material": "P2₁/m Zn₃Mo₂O₉(001) on Cmcm Gd₃NbO₇(010)", "family": "junctions of semiconductors and insulators", "design": {"substrate": "Gd3NbO7", "film": "Zn3Mo2O9", "fit": 1}, "method": "One abrupt interface between two stoichiometric slabs in vacuum, at 0 K, with the film strained to the substrate. Indices are on the axes of each space group's standard setting. Each crystal was relaxed beforehand in r²SCAN+rVV10 in VASP. The learned potential PET-MAD ranked its faces and endings, and with D3 chose the arrangement, and but for magnetic metals and some other magnets set the film's thinning and inner displacements and each slab's far face, which DFT holds as they are. r²SCAN+rVV10 in our DFT code (PAW, 480 eV, dipole correction) relaxed up to 6 Å on each side of the interface, and the same atoms of each slab alone, for up to three pairs of endings. The values are those of the pair with the highest work of separation less the cost of its two cuts, which is the potential's less what the bare slabs gain in DFT. Band edges are those of the unstrained bulk crystals in HSE06, plus any spin–orbit shift from r²SCAN in VASP, lined up by the atoms' potentials in each slab's middle, and followed to the interface along any field there.", "check_against_measurements": {"summary": "The valence offsets were compared with published measurements on 103 pairs, whatever face was measured, and the conduction offsets on 40, many of them derived from measured gaps. They were 0.91 and 0.93 eV off (root mean square). Half of the valence offsets were within 0.38 eV, but 19 missed by over 1 eV, and the worst by 3.9 eV. Sorted afterwards, those with a face that is said to be made neutral by a partly filled plane, or with a warning of a field, did no better than predicting no change, and those with a gap of over 6 eV were about 1.2 eV off. The work and the dipole are unchecked. About a fifth of the library was added after this comparison: most of its magnets, ordered alloys and semimetals, every crystal of over 24 atoms, and those with Pr, Nd or a noble gas.", "properties": {"valence offset": {"bar": "missed, with a mean error in a change of 0.92 eV, against a bar of 0.35 and 1.76 for predicting no change", "least_change_taken_as_resolved": "0.95 eV"}, "conduction offset": {"bar": "missed, with a mean error in a change of 0.70 eV, against a bar of 0.35 and 1.42 for predicting no change", "least_change_taken_as_resolved": "0.95 eV"}}}, "known_limit": "Where our DFT code holds a lanthanide's 4f shell in the core, it uses pslibrary's PAW files with an added f projector. That projector was set by agreement with VASP, so a repeat in VASP isn't wholly independent.", "warnings": ["The 4f electrons of Gd are held in the core, as for a trivalent atom, by pslibrary's PAW files with an added f projector that was set by agreement with VASP.", "Only those faces of Zn₃Mo₂O₉ that have small cells were tried, so it may have one of lower energy.", "Nothing tests how far the two crystals would react in time, or whether this interface could be grown. Other faces, endings or oxygen contents can give very different values."], "caution": "Some of these results are doubtful; see the notes after them.", "substrate": {"formula": "Gd3NbO7", "space_group": "Cmcm", "lattice_lengths_A": [7.429, 10.543, 7.512], "face": "(010)", "cells_in_the_ending": 1, "outer_planes_before_relaxing": "O, Gd₂ at 1.4 Å, O₅ at 2.5 Å (the cut goes through a plane of O₆, and leaves it partly filled, with O)", "on_the_relaxed_bare_face": "each element's outermost atom lies at a depth of 0.0 Å for O, 1.3 Å for Gd and 3.6 Å for Nb", "hse06_gap_eV": 4.26, "r2scan_rvv10_gap_without_spin_orbit_coupling_eV": 3.24, "spin_orbit_coupling_included": true, "bare_ionisation_energy_eV": 6.92, "bare_electron_affinity_eV": 2.66}, "film": {"formula": "Zn3Mo2O9", "space_group": "P2_1/m", "lattice_lengths_A": [7.721, 7.091, 8.348], "face": "(001)", "cells_in_the_ending": 1, "outer_planes_before_relaxing": "Zn₂O₂, O at 1.2 Å, Zn₂O₄ at 1.6 Å, Mo₂O at 2.1 Å", "on_the_relaxed_bare_face": "each element's outermost atom lies at a depth of 0.0 Å for O, 0.2 Å for Zn and 2.0 Å for Mo", "note": "The lattice lengths are the unstrained crystal's, and the bare levels the strained film's.", "hse06_gap_eV": 4.4, "r2scan_rvv10_gap_without_spin_orbit_coupling_eV": 3.17, "spin_orbit_coupling_included": true, "bare_ionisation_energy_eV": 7.31, "bare_electron_affinity_eV": 2.91}, "fit": "1 cell of Zn₃Mo₂O₉(001) on 1 of Gd₃NbO₇(010), with [010] along [100], in 55.8 Å² and 172 atoms; the film is strained by +4.8% and −2.7% in the plane and −1.1% along its normal", "values": {"valence_offset_eV": 0.58, "conduction_offset_eV": 0.73, "work_of_separation_J_per_m2": 1.67, "shortest_distance_across_A": 1.92, "interface_dipole_eV": 0.98, "alignment": "staggered (type II), with the lower conduction edge in Gd₃NbO₇ and the higher valence edge in Zn₃Mo₂O₉"}, "standard_errors": {}, "definitions": {"valence_offset_eV": "The film's valence edge less the substrate's.", "conduction_offset_eV": "The film's conduction edge less the substrate's.", "work_of_separation_J_per_m2": "The energy to part the interface into two relaxed slabs, with the film still strained.", "shortest_distance_across_A": "The shortest distance between an atom of the substrate and one of the film.", "interface_dipole_eV": "How far joining raises the film's levels against the substrate's, from where a common vacuum level puts them."}, "search": ["the learned potential PET-MAD, with D3's dispersion, relaxed 30 placings of 3 pairs of endings, and has a work of separation of 1.68 J/m² for this one", "Gd₃NbO₇ ends, before relaxing and in one cell of its face, in O, Gd₂ at 1.4 Å, O₅ at 2.5 Å (the cut goes through a plane of O₆, and leaves it partly filled, with O)", "Zn₃Mo₂O₉ ends, before relaxing and in one cell of its face, in Zn₂O₂, O at 1.2 Å, Zn₂O₄ at 1.6 Å, Mo₂O at 2.1 Å", "the potential has no spin, and was given Y in place of Gd"], "other_endings": ["in the same DFT with Zn₃Mo₂O₉ ending in O, Zn₂O₄ at 0.4 Å, Mo₂O at 0.9 Å, O₂ at 2.4 Å, which ranks 0.26 J/m² behind: valence offset −0.72 eV, conduction offset −0.58 eV, dipole +0.17 eV and work of separation 1.41 J/m², with a bare ionisation energy of 7.81 eV for Zn₃Mo₂O₉ and Zn–O nearest across (its joined cell's furthest atom, of Zn, moved 0.81 Å)", "in the same DFT with Zn₃Mo₂O₉ ending in O₂, Mo₂O at 1.9 Å, Zn₂O₄ at 2.4 Å, O at 2.8 Å (the cut goes through a plane of O₃, and leaves it partly filled, with O₂), which ranks 0.46 J/m² behind: valence offset −0.94 eV, conduction offset −0.79 eV, dipole +1.40 eV and work of separation 1.12 J/m², with a bare ionisation energy of 9.26 eV for Zn₃Mo₂O₉ and Zn–O nearest across (its joined cell's furthest atom, of O, moved 0.96 Å)"], "bonding": "shortest distance across 1.92 Å (Zn–O, the film's atom first); contacts within 1.17 times their covalent radii and 0.7 Å of both atoms' shortest: Zn–O 9.0 per nm² at 1.92–2.13 Å, O–Gd 10.8 per nm² at 2.35–2.81 Å", "structure": {"cell_A": [[7.429, 0.0, 0.0], [0.0, 7.512, 0.0], [0.0, 0.0, 56.0]], "symbols": "O Gd Gd O O O O O O Gd Gd Nb Nb O O O O O O O Gd Gd Gd Gd O O O O O O O Gd Gd Nb Nb O O O O O O O Gd Gd Gd Gd O O O O O O O Gd Gd Nb Nb O O O O O O O Gd Gd Gd Gd O O O O O O O Gd Gd Nb Nb O O O O O O Gd Gd O O O O Zn O O Zn O Mo Mo O O O O Mo Mo O Zn O O Zn O O O O Zn Zn O O O O Zn O O Zn O Mo Mo O O O O Mo Mo O Zn O O Zn O O O O Zn Zn O O O O Zn O O Zn O Mo Mo O O O O Mo Mo O Zn O O Zn O O O O Zn Zn O", "substrate_atoms": 88, "positions_from_the_learned_potential_A": [[7.34, 5.63, 6.62], [5.76, 5.65, 7.95], [1.55, 5.61, 7.88], [3.64, 5.62, 8.65], [5.79, 0.14, 8.98], [5.8, 3.64, 8.94], [1.54, 0.11, 8.88], [1.53, 3.6, 8.9], [7.4, 5.63, 9.53], [3.73, 3.89, 10.2], [3.46, 7.41, 10.15], [7.41, 3.69, 10.07], [7.36, 0.06, 10.08], [7.43, 1.88, 10.84], [1.55, 7.33, 11.44], [1.43, 4.0, 11.47], [6.2, 7.24, 11.59], [5.97, 3.97, 11.49], [3.72, 1.88, 11.25], [3.73, 5.66, 11.51], [1.72, 1.89, 12.55], [5.71, 1.87, 12.54], [1.94, 5.66, 12.9], [5.48, 5.61, 12.93], [0.0, 1.88, 13.92], [0.0, 5.63, 13.99], [2.26, 0.24, 14.05], [2.26, 3.52, 14.05], [5.17, 0.24, 14.05], [5.17, 3.52, 14.05], [3.71, 5.63, 14.66], [0.0, 3.76, 15.35], [0.0, 0.0, 15.35], [3.71, 3.76, 15.35], [3.71, 0.0, 15.35], [3.71, 1.88, 16.05], [5.17, 7.27, 16.66], [5.17, 3.99, 16.66], [2.26, 7.27, 16.66], [2.26, 3.99, 16.66], [0.0, 1.88, 16.72], [0.0, 5.63, 16.79], [5.44, 1.88, 17.8], [1.99, 1.88, 17.8], [5.7, 5.63, 18.18], [1.72, 5.63, 18.18], [3.71, 1.88, 19.19], [3.71, 5.63, 19.26], [5.97, 0.24, 19.32], [5.97, 3.52, 19.32], [1.46, 0.24, 19.32], [1.46, 3.52, 19.32], [0.0, 5.63, 19.93], [3.71, 3.76, 20.62], [3.71, 0.0, 20.62], [0.0, 3.76, 20.62], [0.0, 0.0, 20.62], [0.0, 1.88, 21.32], [1.46, 7.27, 21.93], [1.46, 3.99, 21.93], [5.97, 7.27, 21.93], [5.97, 3.99, 21.93], [3.71, 1.88, 21.99], [3.71, 5.63, 22.06], [1.74, 1.86, 23.01], [5.68, 1.89, 23.05], [2.0, 5.62, 23.43], [5.44, 5.65, 23.42], [0.02, 1.95, 24.37], [0.02, 5.63, 24.66], [2.32, 0.24, 24.53], [2.49, 3.46, 24.37], [5.22, 0.24, 24.55], [5.27, 3.56, 24.56], [3.72, 5.63, 25.16], [7.22, 3.74, 25.93], [7.25, 0.16, 25.68], [3.7, 3.74, 25.8], [3.63, 7.47, 25.95], [3.7, 1.85, 26.48], [5.3, 7.23, 27.11], [5.22, 3.88, 27.13], [2.16, 7.21, 27.15], [2.14, 3.96, 26.98], [7.37, 1.85, 27.04], [5.44, 1.87, 28.29], [1.92, 2.02, 28.16], [3.61, 1.33, 29.25], [3.74, 5.98, 49.38], [5.88, 3.91, 48.91], [1.35, 3.82, 48.98], [3.14, 4.34, 48.7], [5.2, 0.89, 48.92], [2.3, 0.96, 48.97], [0.49, 0.57, 48.52], [7.36, 6.34, 48.89], [3.78, 0.03, 48.51], [7.31, 4.65, 48.33], [3.73, 3.95, 46.97], [7.4, 1.37, 46.91], [3.72, 7.21, 46.77], [7.36, 4.64, 46.55], [3.69, 3.83, 45.22], [7.4, 0.93, 45.19], [3.65, 2.12, 44.87], [3.73, 0.21, 44.94], [5.94, 0.01, 44.78], [1.42, 7.51, 44.8], [7.37, 4.34, 44.67], [5.15, 4.58, 44.53], [2.23, 4.61, 44.58], [7.41, 2.42, 44.27], [3.69, 6.91, 43.19], [1.83, 6.19, 43.14], [5.54, 6.18, 43.15], [7.4, 5.47, 43.1], [3.68, 2.44, 42.03], [5.93, 0.24, 41.69], [1.45, 0.24, 41.69], [3.7, 0.54, 41.65], [5.17, 4.81, 41.53], [2.21, 4.82, 41.53], [7.4, 4.55, 41.42], [7.41, 2.64, 41.26], [3.69, 3.93, 41.09], [7.4, 0.92, 40.96], [3.69, 0.42, 39.75], [7.4, 5.13, 39.59], [3.69, 3.52, 39.37], [7.4, 0.73, 39.21], [3.69, 0.22, 38.0], [7.4, 4.73, 37.87], [3.68, 6.01, 37.7], [3.69, 4.1, 37.54], [5.92, 3.84, 37.43], [1.45, 3.83, 37.43], [7.41, 0.6, 37.31], [5.16, 0.9, 37.26], [2.22, 0.91, 37.26], [7.41, 6.21, 36.93], [3.69, 3.19, 35.86], [1.83, 2.47, 35.81], [5.54, 2.46, 35.81], [7.4, 1.74, 35.77], [3.68, 6.23, 34.69], [5.93, 4.03, 34.36], [1.45, 4.03, 34.36], [3.7, 4.33, 34.31], [5.17, 1.08, 34.2], [2.21, 1.09, 34.2], [7.4, 0.83, 34.09], [7.41, 6.43, 33.92], [3.69, 0.2, 33.76], [7.4, 4.71, 33.63], [3.7, 4.57, 32.28], [7.32, 1.16, 32.24], [3.79, 7.11, 32.13], [7.4, 4.48, 31.88], [3.64, 3.47, 30.9], [7.41, 0.46, 30.64], [3.44, 2.07, 31.84], [3.63, 7.19, 30.23], [5.94, 7.21, 30.06], [1.4, 7.0, 30.31], [7.36, 4.04, 30.03], [5.3, 3.37, 30.07], [2.06, 3.59, 29.91], [0.07, 1.92, 29.57], [3.72, 5.55, 29.25], [1.95, 5.48, 28.41], [5.45, 5.58, 28.36], [7.4, 5.0, 28.34]], "relaxed_positions_A": [[7.34, 5.63, 6.62], [5.76, 5.65, 7.95], [1.55, 5.61, 7.88], [3.64, 5.62, 8.65], [5.79, 0.14, 8.98], [5.8, 3.64, 8.94], [1.54, 0.11, 8.88], [1.53, 3.6, 8.9], [7.4, 5.63, 9.53], [3.73, 3.89, 10.2], [3.46, 7.41, 10.15], [7.41, 3.69, 10.07], [7.36, 0.06, 10.08], [7.43, 1.88, 10.84], [1.55, 7.33, 11.44], [1.43, 4.0, 11.47], [6.2, 7.24, 11.59], [5.97, 3.97, 11.49], [3.72, 1.88, 11.25], [3.73, 5.66, 11.51], [1.72, 1.89, 12.55], [5.71, 1.87, 12.54], [1.94, 5.66, 12.9], [5.48, 5.61, 12.93], [0.0, 1.88, 13.92], [0.0, 5.63, 13.99], [2.26, 0.24, 14.05], [2.26, 3.52, 14.05], [5.17, 0.24, 14.05], [5.17, 3.52, 14.05], [3.71, 5.63, 14.66], [0.0, 3.76, 15.35], [0.0, 0.0, 15.35], [3.71, 3.76, 15.35], [3.71, 0.0, 15.35], [3.71, 1.88, 16.05], [5.17, 7.27, 16.66], [5.17, 3.99, 16.66], [2.26, 7.27, 16.66], [2.26, 3.99, 16.66], [0.0, 1.88, 16.72], [0.0, 5.63, 16.79], [5.44, 1.88, 17.8], [1.99, 1.88, 17.8], [5.7, 5.63, 18.18], [1.72, 5.63, 18.18], [3.71, 1.88, 19.19], [3.71, 5.63, 19.26], [5.97, 0.24, 19.32], [5.97, 3.52, 19.32], [1.46, 0.24, 19.32], [1.46, 3.52, 19.32], [0.0, 5.63, 19.93], [3.71, 3.76, 20.62], [3.71, 0.0, 20.62], [0.0, 3.76, 20.62], [0.0, 0.0, 20.62], [0.0, 1.88, 21.32], [1.46, 7.27, 21.93], [1.46, 3.99, 21.93], [5.97, 7.27, 21.93], [5.97, 3.99, 21.93], [3.71, 1.88, 21.99], [3.71, 5.63, 22.06], [1.74, 1.85, 23.03], [5.68, 1.9, 23.07], [2.0, 5.62, 23.47], [5.44, 5.66, 23.48], [0.02, 1.96, 24.45], [0.01, 5.63, 24.69], [2.24, 0.22, 24.58], [2.47, 3.46, 24.43], [5.13, 0.26, 24.59], [5.24, 3.56, 24.6], [3.71, 5.63, 25.22], [7.22, 3.75, 26.0], [7.52, 0.16, 25.75], [3.69, 3.74, 25.86], [3.71, 7.48, 26.0], [3.69, 1.86, 26.57], [5.22, 7.19, 27.18], [5.2, 3.9, 27.19], [2.1, 7.24, 27.16], [2.14, 3.99, 27.04], [7.36, 1.83, 27.14], [5.43, 1.88, 28.39], [1.91, 2.04, 28.27], [3.6, 1.32, 29.39], [3.72, 6.02, 49.49], [5.86, 3.94, 49.02], [1.33, 3.85, 49.09], [3.12, 4.38, 48.82], [5.18, 0.93, 49.04], [2.27, 1.0, 49.08], [0.47, 0.61, 48.64], [7.34, 6.38, 49.01], [3.75, 0.07, 48.63], [7.29, 4.68, 48.44], [3.71, 3.98, 47.08], [7.37, 1.41, 47.02], [3.69, 7.24, 46.88], [7.33, 4.68, 46.66], [3.66, 3.87, 45.33], [7.38, 0.97, 45.3], [3.63, 2.16, 44.98], [3.71, 0.25, 45.05], [5.92, 0.04, 44.89], [1.39, 7.54, 44.91], [7.35, 4.38, 44.78], [5.13, 4.62, 44.64], [2.2, 4.64, 44.69], [7.39, 2.46, 44.38], [3.67, 6.95, 43.31], [1.81, 6.23, 43.26], [5.52, 6.22, 43.26], [7.38, 5.5, 43.21], [3.66, 2.48, 42.14], [5.91, 0.28, 41.81], [1.42, 0.28, 41.8], [3.68, 0.58, 41.76], [5.15, 4.84, 41.64], [2.19, 4.85, 41.64], [7.38, 4.59, 41.53], [7.39, 2.68, 41.37], [3.67, 3.96, 41.2], [7.38, 0.96, 41.07], [3.67, 0.46, 39.86], [7.38, 5.17, 39.7], [3.67, 3.55, 39.49], [7.38, 0.76, 39.32], [3.67, 0.26, 38.11], [7.38, 4.77, 37.98], [3.66, 6.05, 37.81], [3.67, 4.14, 37.66], [5.9, 3.88, 37.55], [1.42, 3.87, 37.55], [7.38, 0.64, 37.42], [5.14, 0.93, 37.37], [2.2, 0.94, 37.38], [7.39, 6.25, 37.05], [3.67, 3.23, 35.97], [1.81, 2.51, 35.92], [5.52, 2.5, 35.93], [7.38, 1.78, 35.88], [3.66, 6.27, 34.81], [5.91, 4.07, 34.47], [1.42, 4.06, 34.47], [3.68, 4.36, 34.43], [5.15, 1.12, 34.31], [2.19, 1.13, 34.31], [7.38, 0.86, 34.2], [7.39, 6.47, 34.04], [3.67, 0.24, 33.87], [7.38, 4.75, 33.74], [3.68, 4.59, 32.39], [7.29, 1.12, 32.34], [3.74, 7.12, 32.24], [7.37, 4.51, 31.99], [3.64, 3.49, 31.03], [7.39, 0.47, 30.73], [3.53, 2.08, 31.99], [3.61, 7.18, 30.35], [5.92, 7.22, 30.11], [1.36, 7.01, 30.35], [7.39, 4.07, 30.14], [5.28, 3.44, 30.14], [2.06, 3.58, 30.06], [0.04, 1.95, 29.7], [3.68, 5.58, 29.32], [1.93, 5.55, 28.44], [5.42, 5.53, 28.48], [7.39, 4.98, 28.42]], "largest_force_eV_per_A": 0.044}, "notes_on_the_results": {"warnings": ["Gd₃NbO₇'s bare levels, and so the dipole, are those of its partly filled plane, and may be far from a real surface's. So may the line-up, where the crystals hardly bond.", "The joined cell has rearranged, moving an atom of O in Zn₃Mo₂O₉ by 1.6 Å, and another search could end elsewhere."]}, "run_times": ["structure search with the learned potential PET-MAD and D3 (172 atoms): 694 s on 16 vCPUs (AMD EPYC).", "r²SCAN+rVV10 potentials and edges of a bulk crystal in our DFT code (22 atoms): 8 s on 16 vCPUs (AMD EPYC).", "HSE06 band edges of a bulk crystal in our DFT code (22 atoms): 48 s on 60 vCPUs (AMD EPYC).", "r²SCAN+rVV10 potentials and edges of a bulk crystal in our DFT code (28 atoms): 9 s on 16 vCPUs (AMD EPYC).", "HSE06 band edges of a bulk crystal in our DFT code (28 atoms): 12 s on 60 vCPUs (AMD EPYC).", "r²SCAN+rVV10 relaxation of a slab in our DFT code, 7 runs (88 to 172 atoms): 103 to 4,151 s each on 16 vCPUs (AMD EPYC, Intel Xeon).", "r²SCAN+rVV10 single point of a slab in our DFT code, 4 runs (88 to 172 atoms): 327 to 3,504 s each on 16 vCPUs (Intel Xeon).", "r²SCAN+rVV10 relaxation of a slab in our DFT code, 3 runs (84 atoms): 47 to 115 s each on 16 vCPUs (Intel Xeon).", "r²SCAN+rVV10 single point of a slab in our DFT code, 3 runs (84 atoms): 100 to 133 s each on 16 vCPUs (Intel Xeon)."]}